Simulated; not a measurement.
{"material": "I4₁/amd TiO₂(112) on Fm-3m CaO(100)", "family": "junctions of semiconductors and insulators", "design": {"substrate": "CaO", "film": "TiO2 I4_1/amd", "fit": 1}, "method": "One abrupt interface between two stoichiometric slabs in vacuum, at 0 K, with the film strained to the substrate. Indices are on the axes of each space group's standard setting. Each crystal was relaxed beforehand in r²SCAN+rVV10 in VASP. The learned potential PET-MAD ranked its faces and endings, and with D3 chose the arrangement, and but for magnetic metals and some other magnets set the film's thinning and inner displacements and each slab's far face, which DFT holds as they are. r²SCAN+rVV10 in our DFT code (PAW, 480 eV, dipole correction) relaxed up to 6 Å on each side of the interface, and the same atoms of each slab alone, for up to three pairs of endings. The values are those of the pair with the highest work of separation less the cost of its two cuts, which is the potential's less what the bare slabs gain in DFT. Band edges are those of the unstrained bulk crystals in HSE06, plus any spin–orbit shift from r²SCAN in VASP, lined up by the atoms' potentials in each slab's middle, and followed to the interface along any field there.", "check_against_measurements": {"summary": "The valence offsets were compared with published measurements on 103 pairs, whatever face was measured, and the conduction offsets on 40, many of them derived from measured gaps. They were 0.91 and 0.93 eV off (root mean square). Half of the valence offsets were within 0.38 eV, but 19 missed by over 1 eV, and the worst by 3.9 eV. Sorted afterwards, those with a face that is said to be made neutral by a partly filled plane, or with a warning of a field, did no better than predicting no change, and those with a gap of over 6 eV were about 1.2 eV off. The work and the dipole are unchecked. About a fifth of the library was added after this comparison: most of its magnets, ordered alloys and semimetals, every crystal of over 24 atoms, and those with Pr, Nd or a noble gas.", "properties": {"valence offset": {"bar": "missed, with a mean error in a change of 0.92 eV, against a bar of 0.35 and 1.76 for predicting no change", "least_change_taken_as_resolved": "0.95 eV"}, "conduction offset": {"bar": "missed, with a mean error in a change of 0.70 eV, against a bar of 0.35 and 1.42 for predicting no change", "least_change_taken_as_resolved": "0.95 eV"}}}, "known_limit": "Our DFT code often warns that a k-mesh, which is shifted off Γ, lacks the crystal's symmetry. For 107 bulk crystals with that warning, the HSE06 gaps were within 0.1 eV of VASP's. Its effect on the slabs is untested.", "warnings": ["Nothing tests how far the two crystals would react in time, or whether this interface could be grown. Other faces, endings or oxygen contents can give very different values."], "caution": "Some of these results are doubtful; see the notes after them.", "substrate": {"formula": "CaO", "space_group": "Fm-3m", "lattice_lengths_A": [4.793, 4.793, 4.793], "face": "(100)", "cells_in_the_ending": 1, "outer_planes_before_relaxing": "CaO, CaO at 2.4 Å", "on_the_relaxed_bare_face": "each element's outermost atom lies at a depth of 0.0 Å for Ca and 0.0 Å for O", "hse06_gap_eV": 5.31, "r2scan_rvv10_gap_without_spin_orbit_coupling_eV": 4.16, "spin_orbit_coupling_included": false, "bare_ionisation_energy_eV": 5.2, "bare_electron_affinity_eV": -0.12}, "film": {"formula": "TiO2", "space_group": "I4_1/amd", "lattice_lengths_A": [3.785, 3.785, 9.516], "face": "(112)", "cells_in_the_ending": 1, "outer_planes_before_relaxing": "O₂, Ti₂ at 1.0 Å, O₂ at 1.9 Å, O₂ at 2.3 Å", "on_the_relaxed_bare_face": "each element's outermost atom lies at a depth of 0.0 Å for O and 1.0 Å for Ti", "note": "The lattice lengths are the unstrained crystal's, and the bare levels the strained film's.", "hse06_gap_eV": 3.59, "r2scan_rvv10_gap_without_spin_orbit_coupling_eV": 2.48, "spin_orbit_coupling_included": false, "bare_ionisation_energy_eV": 8.75, "bare_electron_affinity_eV": 5.16}, "fit": "2 cells of TiO₂(112) on 5 of CaO(100), with [1-31] along [01-3], in 57.4 Å² and 176 atoms; the film is strained by +0.1% and −1.8% in the plane and +1.0% along its normal", "values": {"valence_offset_eV": -2.63, "conduction_offset_eV": -4.35, "work_of_separation_J_per_m2": 0.39, "shortest_distance_across_A": 2.53, "interface_dipole_eV": 0.93, "alignment": "staggered (type II), with the lower conduction edge in TiO₂ and the higher valence edge in CaO"}, "standard_errors": {"valence_offset_eV": 0.2, "conduction_offset_eV": 0.2, "interface_dipole_eV": 0.2}, "definitions": {"valence_offset_eV": "The film's valence edge less the substrate's.", "conduction_offset_eV": "The film's conduction edge less the substrate's.", "work_of_separation_J_per_m2": "The energy to part the interface into two relaxed slabs, with the film still strained.", "shortest_distance_across_A": "The shortest distance between an atom of the substrate and one of the film.", "interface_dipole_eV": "How far joining raises the film's levels against the substrate's, from where a common vacuum level puts them.", "standard_errors": "Rough allowances for tied endings, a field in a slab, charge in r²SCAN's bands or a semimetal's gap on the k-mesh. They aren't statistical, and leave out the method's own error."}, "search": ["the learned potential PET-MAD, with D3's dispersion, relaxed 32 placings, and has a work of separation of 0.65 J/m² for this one", "CaO ends, before relaxing and in one cell of its face, in CaO, CaO at 2.4 Å", "TiO₂ ends, before relaxing and in one cell of its face, in O₂, Ti₂ at 1.0 Å, O₂ at 1.9 Å, O₂ at 2.3 Å"], "other_endings": [], "bonding": "shortest distance across 2.53 Å (O–Ca, the film's atom first); contacts within 1.17 times their covalent radii and 0.7 Å of both atoms' shortest: O–Ca 7.0 per nm² at 2.53–2.80 Å", "structure": {"cell_A": [[3.389, 6.778, 0.0], [-6.778, 3.389, 0.0], [0.0, 0.0, 51.2]], "symbols": "Ca O Ca O Ca O Ca O Ca O Ca O Ca O Ca O Ca O Ca O Ca O Ca O Ca O Ca O Ca O Ca O Ca O Ca O Ca O Ca O Ca O Ca O Ca O Ca O Ca O Ca O Ca O Ca O Ca O Ca O Ca O Ca O Ca O Ca O Ca O Ca O Ca O Ca O Ca O Ca O O O Ti Ti O O O O Ti Ti O O O O Ti Ti O O O O Ti Ti O O O O Ti Ti O O O O Ti Ti O O O O Ti Ti O O O O Ti Ti O O O O Ti Ti O O O O Ti Ti O O O O Ti Ti O O O O Ti Ti O O O O Ti Ti O O O O Ti Ti O O O O Ti Ti O O O O Ti Ti O O", "substrate_atoms": 80, "positions_from_the_learned_potential_A": [[-1.69, 5.08, 6.82], [-3.39, 3.39, 6.85], [-3.39, 3.39, 9.19], [-1.7, 5.08, 9.2], [-1.69, 5.08, 11.58], [-3.39, 3.39, 11.58], [-3.39, 3.39, 13.98], [-1.69, 5.08, 13.98], [-1.69, 5.08, 16.37], [-3.39, 3.39, 16.37], [-3.39, 3.39, 18.77], [-1.69, 5.08, 18.77], [-1.69, 5.09, 21.19], [-3.37, 3.39, 21.12], [-3.35, 3.4, 23.56], [-1.7, 5.1, 23.49], [-1.69, 8.47, 6.82], [-3.39, 6.78, 6.85], [-3.39, 6.78, 9.19], [-1.7, 8.47, 9.2], [-1.69, 8.47, 11.58], [-3.39, 6.78, 11.58], [-3.39, 6.78, 13.98], [-1.69, 8.47, 13.98], [-1.69, 8.47, 16.37], [-3.39, 6.78, 16.37], [-3.39, 6.78, 18.77], [-1.69, 8.47, 18.77], [-1.68, 8.47, 21.17], [-3.39, 6.79, 21.13], [-3.42, 6.8, 23.57], [-1.69, 8.52, 23.44], [-5.08, 5.08, 6.82], [-3.39, 10.16, 6.85], [-3.39, 10.17, 9.19], [-5.08, 5.08, 9.2], [-5.08, 5.08, 11.58], [-6.78, 3.39, 11.58], [-6.78, 3.39, 13.98], [-5.08, 5.08, 13.98], [-5.08, 5.08, 16.37], [-6.78, 3.39, 16.37], [3.39, 6.78, 18.77], [-5.08, 5.08, 18.77], [-5.07, 5.09, 21.16], [-3.39, 10.16, 21.11], [-3.37, 10.16, 23.49], [-5.04, 5.06, 23.41], [1.7, 5.08, 6.82], [-0.0, 3.39, 6.85], [0.0, 3.39, 9.19], [1.69, 5.08, 9.2], [1.69, 5.08, 11.58], [0.0, 3.39, 11.58], [0.0, 3.39, 13.98], [1.69, 5.08, 13.98], [1.69, 5.08, 16.37], [0.0, 3.39, 16.37], [0.0, 3.39, 18.77], [1.69, 5.08, 18.77], [1.67, 5.09, 21.18], [-0.0, 3.39, 21.13], [0.0, 3.35, 23.58], [1.64, 5.1, 23.46], [-1.69, 1.69, 6.82], [-0.0, 6.78, 6.85], [0.0, 6.78, 9.19], [-1.7, 1.69, 9.2], [-1.69, 1.69, 11.58], [0.0, 6.78, 11.58], [0.0, 6.78, 13.98], [-1.69, 1.69, 13.98], [-1.69, 1.69, 16.37], [0.0, 6.78, 16.37], [0.0, 6.78, 18.77], [-1.69, 1.69, 18.77], [-1.7, 1.69, 21.17], [-0.01, 6.78, 21.12], [-0.03, 6.79, 23.63], [-1.66, 1.65, 23.44], [2.6, 7.06, 44.38], [0.42, 5.11, 44.38], [-1.03, 5.75, 43.38], [1.82, 5.67, 43.38], [-3.14, 9.45, 42.36], [0.66, 6.54, 42.36], [-2.97, 2.44, 42.14], [-1.72, 7.16, 42.14], [-1.41, 2.94, 41.08], [-0.17, 7.69, 41.08], [-1.91, 1.42, 40.1], [-1.49, 8.61, 40.1], [-0.05, 6.28, 39.73], [2.92, 5.84, 39.73], [1.54, 6.83, 38.75], [-0.56, 4.66, 38.75], [1.04, 5.25, 37.75], [-1.91, 5.63, 37.76], [-2.12, 8.38, 37.39], [0.83, 7.99, 37.38], [-3.92, 2.19, 36.39], [-0.93, 1.71, 36.39], [-1.03, 7.39, 35.39], [-2.28, 2.69, 35.4], [2.59, 7.12, 35.04], [0.45, 5.04, 35.02], [-0.9, 6.02, 34.04], [2.08, 5.54, 34.04], [-1.4, 4.44, 33.04], [0.73, 6.51, 33.05], [-2.87, 2.48, 32.68], [-1.62, 7.17, 32.67], [-1.28, 3.07, 31.68], [0.01, 7.68, 31.68], [-1.76, 1.44, 30.68], [-1.37, 8.68, 30.67], [0.07, 6.33, 30.27], [-3.76, 9.26, 30.27], [1.73, 6.84, 29.32], [-0.41, 4.78, 29.37], [1.1, 5.33, 28.18], [-1.83, 5.56, 28.25], [-2.1, 8.4, 28.03], [-2.48, 1.28, 28.09], [-3.68, 2.06, 27.07], [-0.83, 2.06, 27.06], [-0.91, 7.33, 26.09], [-2.33, 2.77, 26.09], [-2.49, 5.37, 44.38], [-4.66, 3.41, 44.38], [-6.12, 4.06, 43.38], [-3.27, 3.98, 43.38], [-1.44, 4.37, 42.36], [-4.43, 4.84, 42.36], [-4.67, 7.53, 42.14], [-0.03, 2.08, 42.14], [-3.11, 8.03, 41.08], [-5.26, 6.0, 41.08], [-3.61, 6.51, 40.1], [0.21, 3.53, 40.1], [-5.14, 4.58, 39.73], [-2.17, 4.14, 39.73], [-3.54, 5.14, 38.75], [-5.64, 2.97, 38.75], [-4.04, 3.56, 37.75], [-0.21, 0.55, 37.76], [-0.43, 3.29, 37.39], [-4.26, 6.29, 37.38], [1.17, 3.89, 36.39], [-2.63, 6.8, 36.39], [0.67, 2.3, 35.39], [-3.98, 7.77, 35.4], [-2.49, 5.43, 35.04], [-4.63, 3.35, 35.02], [-5.98, 4.33, 34.04], [-3.0, 3.85, 34.04], [-3.1, 9.52, 33.04], [-4.35, 4.82, 33.05], [-4.56, 7.56, 32.68], [0.08, 2.09, 32.67], [-2.97, 8.15, 31.68], [-5.07, 5.98, 31.68], [-3.46, 6.51, 30.68], [0.35, 3.63, 30.71], [-5.05, 4.62, 30.3], [-2.05, 4.18, 30.31], [-3.39, 5.12, 29.36], [-5.52, 3.08, 29.33], [-4.01, 3.6, 28.27], [-0.14, 0.55, 28.19], [-0.32, 3.3, 28.17], [-4.21, 6.3, 28.1], [1.48, 3.81, 27.03], [-2.41, 6.95, 27.06], [0.52, 2.61, 25.95], [-3.83, 7.49, 25.96]], "relaxed_positions_A": [[-1.69, 5.08, 6.82], [-3.39, 3.39, 6.85], [-3.39, 3.39, 9.19], [-1.7, 5.08, 9.2], [-1.69, 5.08, 11.58], [-3.39, 3.39, 11.58], [-3.39, 3.39, 13.98], [-1.69, 5.08, 13.98], [-1.69, 5.08, 16.37], [-3.39, 3.39, 16.37], [-3.39, 3.39, 18.77], [-1.69, 5.08, 18.77], [-1.69, 5.09, 21.18], [-3.37, 3.39, 21.16], [-3.35, 3.4, 23.55], [-1.71, 5.1, 23.53], [-1.69, 8.47, 6.82], [-3.39, 6.78, 6.85], [-3.39, 6.78, 9.19], [-1.7, 8.47, 9.2], [-1.69, 8.47, 11.58], [-3.39, 6.78, 11.58], [-3.39, 6.78, 13.98], [-1.69, 8.47, 13.98], [-1.69, 8.47, 16.37], [-3.39, 6.78, 16.37], [-3.39, 6.78, 18.77], [-1.69, 8.47, 18.77], [-1.68, 8.47, 21.16], [-3.39, 6.79, 21.17], [-3.42, 6.8, 23.55], [-1.69, 8.53, 23.47], [-5.08, 5.08, 6.82], [-3.39, 10.16, 6.85], [-3.39, 10.17, 9.19], [-5.08, 5.08, 9.2], [-5.08, 5.08, 11.58], [-6.78, 3.39, 11.58], [-6.78, 3.39, 13.98], [-5.08, 5.08, 13.98], [-5.08, 5.08, 16.37], [-6.78, 3.39, 16.37], [3.39, 6.78, 18.77], [-5.08, 5.08, 18.77], [-5.07, 5.08, 21.15], [-3.39, 10.16, 21.15], [-3.37, 10.16, 23.49], [-5.04, 5.05, 23.44], [1.7, 5.08, 6.82], [-0.0, 3.39, 6.85], [0.0, 3.39, 9.19], [1.69, 5.08, 9.2], [1.69, 5.08, 11.58], [0.0, 3.39, 11.58], [0.0, 3.39, 13.98], [1.69, 5.08, 13.98], [1.69, 5.08, 16.37], [0.0, 3.39, 16.37], [0.0, 3.39, 18.77], [1.69, 5.08, 18.77], [1.68, 5.09, 21.16], [-0.0, 3.38, 21.17], [0.01, 3.35, 23.56], [1.64, 5.1, 23.49], [-1.69, 1.69, 6.82], [-0.0, 6.78, 6.85], [0.0, 6.78, 9.19], [-1.7, 1.69, 9.2], [-1.69, 1.69, 11.58], [0.0, 6.78, 11.58], [0.0, 6.78, 13.98], [-1.69, 1.69, 13.98], [-1.69, 1.69, 16.37], [0.0, 6.78, 16.37], [0.0, 6.78, 18.77], [-1.69, 1.69, 18.77], [-1.7, 1.69, 21.16], [-0.01, 6.78, 21.17], [-0.03, 6.79, 23.61], [-1.66, 1.64, 23.48], [2.57, 7.05, 44.36], [0.4, 5.1, 44.36], [-1.06, 5.74, 43.37], [1.8, 5.66, 43.37], [-3.16, 9.44, 42.34], [0.64, 6.53, 42.35], [-2.99, 2.43, 42.12], [-1.74, 7.15, 42.12], [-1.44, 2.94, 41.07], [-0.19, 7.69, 41.07], [-1.94, 1.41, 40.08], [-1.51, 8.6, 40.09], [-0.08, 6.27, 39.72], [2.89, 5.83, 39.71], [1.52, 6.83, 38.73], [-0.58, 4.65, 38.74], [1.02, 5.24, 37.74], [-1.93, 5.63, 37.75], [-2.14, 8.37, 37.38], [0.8, 7.98, 37.37], [-3.94, 2.18, 36.38], [-0.95, 1.7, 36.38], [-1.05, 7.38, 35.38], [-2.3, 2.68, 35.39], [2.57, 7.11, 35.02], [0.43, 5.03, 35.01], [-0.92, 6.01, 34.02], [2.06, 5.53, 34.02], [-1.43, 4.43, 33.02], [0.71, 6.51, 33.03], [-2.89, 2.47, 32.67], [-1.64, 7.17, 32.65], [-1.3, 3.06, 31.67], [-0.01, 7.67, 31.67], [-1.78, 1.44, 30.68], [-1.38, 8.66, 30.66], [0.07, 6.32, 30.28], [-3.77, 9.27, 30.28], [1.73, 6.85, 29.31], [-0.41, 4.76, 29.35], [1.11, 5.33, 28.19], [-1.83, 5.56, 28.25], [-2.11, 8.4, 28.01], [-2.49, 1.28, 28.07], [-3.69, 2.07, 27.06], [-0.84, 2.05, 27.03], [-0.9, 7.32, 26.1], [-2.34, 2.78, 26.09], [-2.51, 5.36, 44.36], [-4.68, 3.4, 44.36], [-6.14, 4.05, 43.37], [-3.29, 3.97, 43.37], [-1.46, 4.36, 42.34], [-4.45, 4.84, 42.35], [-4.69, 7.52, 42.12], [-0.05, 2.07, 42.12], [-3.13, 8.02, 41.07], [-5.28, 5.99, 41.07], [-3.63, 6.5, 40.08], [0.19, 3.52, 40.09], [-5.16, 4.58, 39.72], [-2.19, 4.14, 39.71], [-3.56, 5.13, 38.73], [-5.66, 2.96, 38.74], [-4.07, 3.55, 37.74], [-0.24, 0.54, 37.75], [-0.45, 3.28, 37.38], [-4.28, 6.29, 37.37], [1.15, 3.88, 36.38], [-2.65, 6.79, 36.38], [0.64, 2.3, 35.38], [-4.0, 7.76, 35.39], [-2.52, 5.42, 35.02], [-4.66, 3.34, 35.01], [-6.01, 4.32, 34.02], [-3.02, 3.84, 34.02], [-3.12, 9.51, 33.02], [-4.37, 4.81, 33.03], [-4.59, 7.55, 32.67], [0.05, 2.08, 32.65], [-2.99, 8.15, 31.67], [-5.09, 5.97, 31.67], [-3.49, 6.52, 30.68], [0.33, 3.61, 30.71], [-5.05, 4.6, 30.31], [-2.05, 4.2, 30.31], [-3.39, 5.12, 29.35], [-5.53, 3.07, 29.31], [-4.0, 3.6, 28.27], [-0.14, 0.56, 28.19], [-0.32, 3.29, 28.15], [-4.22, 6.3, 28.08], [1.48, 3.82, 27.01], [-2.41, 6.94, 27.03], [0.52, 2.6, 25.94], [-3.83, 7.5, 25.95]], "largest_force_eV_per_A": 0.033}, "notes_on_the_results": {"warnings": ["The slab of TiO₂ carries a field, by which its levels are put 0.18 eV lower at the interface than in its middle. The values are less sure for that.", "In r²SCAN's narrower gaps the two crystals' bands overlap, so charge that passes between them may make the offsets too small."]}, "run_times": ["structure search with the learned potential PET-MAD and D3 (176 atoms): 303 s on 16 vCPUs (AMD EPYC).", "r²SCAN+rVV10 potentials and edges of a bulk crystal in our DFT code, 2 runs (2 to 6 atoms): 4 to 7 s each on 16 vCPUs (AMD EPYC, Intel Xeon).", "HSE06 band edges of a bulk crystal in our DFT code, 2 runs (2 to 6 atoms): 8 to 9 s each on 16 vCPUs (AMD EPYC).", "r²SCAN+rVV10 relaxation of a slab in our DFT code, 3 runs (80 to 176 atoms): 39 to 308 s each on 16 vCPUs (AMD EPYC).", "r²SCAN+rVV10 single point of a slab in our DFT code, 3 runs (80 to 176 atoms): 41 to 317 s each on 16 vCPUs (AMD EPYC, Intel Xeon)."]}